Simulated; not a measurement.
{"material": "amorphous Ge₂₄Sb₂₄Te₅₂", "family": "chalcogenide glasses", "design": {"Ge": 24, "As": 0, "Sb": 24, "Si": 0, "Ga": 0, "chalcogens": {"Te": 100}}, "nominal_atomic_percent": {"Ge": 24, "Sb": 24, "Te": 52.0}, "method": "One small cell of this glass, which a learned potential quenched from the melt. r²SCAN-D3 in the DFT code relaxed the atoms without spin, in a cell whose volume the potential had set, and HSE06 was run on the result. A gap lies between a cell's highest filled and lowest empty levels at Γ. The gap without tail states leaves about four orbitals per hundred atoms out of each band. The formation energy is from the elements' crystals, with no correction. The quench is many orders of magnitude faster than any real melt's, and the glass has no hydrogen or pores, so a deposited film may be denser or lighter. This composition may crystallise or unmix when it is really melted. In tests r²SCAN-D3 lowered the potential's resting cells by 20 to 75 meV/atom, so the potential's structures are approximate.", "check_against_measurements": "None of these values has been checked against measurements.", "atoms_in_the_cell": {"Ge": 20, "Sb": 20, "Te": 43}, "shows_crystalline_order": false, "formation_energy_ev_per_atom": 0.025, "r2scan_gap_ev": 0.629, "r2scan_gap_without_tail_states_ev": 1.032, "hse06_gap_ev": 0.867, "hse06_gap_without_tail_states_ev": 1.293, "relaxation": {"converged": true, "steps": 24, "energy_change_ev": -2.853, "largest_force_left_ev_per_angstrom": 0.041}, "structure_from_the_learned_potential": {"cubic_cell_side_angstrom": 13.899, "positions_angstrom": {"Ge": [[9.918, 13.211, 11.869], [3.422, 1.915, 3.273], [8.357, 5.155, 4.178], [11.363, 7.187, 1.869], [11.445, 2.74, 6.672], [9.77, 3.478, 2.783], [5.211, 5.735, 11.873], [3.384, 8.551, 6.454], [9.202, 1.307, 1.583], [7.285, 13.006, 3.687], [6.446, 9.314, 9.6], [12.175, 11.031, 5.512], [13.416, 9.291, 6.823], [10.268, 0.431, 5.579], [5.691, 9.196, 5.709], [4.971, 5.726, 2.108], [12.072, 5.943, 9.322], [3.874, 3.041, 13.444], [8.329, 1.753, 8.915], [12.907, 4.012, 0.969]], "Sb": [[2.276, 9.187, 1.699], [6.937, 9.947, 3.361], [13.138, 0.357, 2.64], [5.987, 6.665, 9.165], [2.15, 13.285, 11.006], [12.525, 11.432, 1.171], [10.867, 6.886, 4.499], [2.943, 1.32, 7.354], [13.675, 7.049, 5.341], [12.702, 13.811, 9.005], [1.813, 8.587, 11.508], [10.03, 1.804, 12.881], [8.917, 9.606, 10.624], [9.663, 8.305, 8.106], [13.094, 7.655, 12.507], [2.032, 11.999, 4.556], [4.215, 4.881, 5.948], [6.313, 13.356, 11.698], [9.323, 5.74, 9.439], [5.912, 9.019, 13.496]], "Te": [[5.875, 3.744, 3.894], [0.044, 6.837, 1.264], [12.383, 8.65, 9.22], [13.231, 5.061, 11.495], [1.892, 3.215, 5.154], [8.945, 7.141, 11.959], [2.342, 3.802, 1.481], [8.419, 12.939, 9.649], [4.374, 13.377, 9.294], [1.936, 13.535, 2.029], [11.03, 2.189, 9.484], [6.235, 4.226, 0.076], [10.525, 9.368, 0.676], [6.644, 0.802, 1.71], [0.95, 1.759, 10.058], [5.142, 3.009, 7.893], [7.293, 7.3, 2.184], [3.243, 4.092, 11.18], [3.21, 6.898, 8.546], [6.529, 10.867, 7.477], [1.153, 10.697, 13.38], [4.811, 10.83, 1.552], [9.934, 9.492, 4.779], [7.238, 2.272, 11.4], [9.144, 4.11, 6.68], [3.753, 0.403, 13.189], [12.261, 12.242, 11.35], [13.631, 9.94, 3.3], [10.264, 5.018, 0.645], [13.413, 4.916, 7.315], [1.828, 10.482, 7.386], [10.499, 12.258, 7.332], [7.65, 0.743, 5.777], [6.9, 6.944, 6.331], [12.834, 1.422, 13.697], [2.913, 7.289, 4.162], [3.524, 7.29, 13.477], [13.81, 13.6, 5.544], [12.268, 3.441, 3.648], [4.749, 10.472, 11.26], [10.059, 13.06, 3.01], [4.312, 13.628, 5.327], [8.351, 11.731, 13.354]]}}, "structure_relaxed_by_dft": {"cubic_cell_side_angstrom": 13.899, "positions_angstrom": {"Ge": [[9.685, 13.124, 11.991], [3.589, 1.601, 3.242], [8.584, 5.314, 4.463], [11.151, 7.104, 1.757], [11.742, 2.283, 6.42], [9.75, 3.548, 2.92], [5.368, 6.629, 12.538], [3.491, 8.488, 6.46], [9.101, 1.395, 1.739], [6.805, 13.04, 3.784], [6.728, 9.191, 9.656], [12.195, 11.39, 5.218], [13.585, 9.507, 6.342], [10.003, 0.482, 5.732], [5.87, 8.866, 5.977], [4.932, 5.522, 2.435], [12.836, 6.454, 9.372], [3.453, 3.671, 13.526], [8.327, 1.59, 8.982], [13.083, 3.991, 0.771]], "Sb": [[2.49, 10.059, 1.326], [6.675, 9.496, 3.469], [12.982, 0.301, 2.631], [6.025, 6.619, 9.429], [1.906, 0.11, 10.879], [12.376, 11.077, 0.62], [10.584, 7.259, 4.422], [2.943, 1.193, 7.363], [13.756, 7.106, 4.978], [12.389, 13.568, 8.898], [2.011, 7.809, 11.757], [10.009, 1.739, 12.949], [9.207, 9.079, 10.591], [9.881, 8.106, 7.874], [13.182, 6.925, 12.164], [2.04, 11.841, 4.235], [4.082, 4.667, 6.015], [6.024, 13.751, 11.812], [10.227, 5.545, 9.184], [6.839, 9.656, 13.637]], "Te": [[5.825, 3.566, 4.084], [13.698, 6.758, 1.394], [12.525, 9.066, 8.717], [13.496, 4.191, 12.041], [1.909, 2.827, 5.178], [8.636, 6.664, 11.841], [2.061, 3.782, 1.777], [8.086, 12.853, 9.922], [4.287, 13.274, 9.494], [1.96, 13.414, 1.886], [11.005, 1.964, 9.836], [5.99, 4.378, 0.185], [10.456, 8.994, 0.096], [6.493, 1.003, 1.768], [1.027, 2.217, 9.24], [4.976, 2.967, 8.104], [7.267, 7.023, 2.272], [3.191, 5.095, 11.347], [3.313, 6.98, 8.58], [6.647, 10.731, 7.558], [0.935, 10.57, 12.912], [4.874, 11.506, 0.893], [9.406, 9.775, 4.18], [7.135, 2.446, 11.326], [9.726, 4.057, 6.734], [3.387, 1.093, 13.083], [11.894, 11.991, 11.214], [13.399, 10.058, 2.982], [10.206, 4.843, 0.643], [0.156, 5.455, 7.281], [2.008, 10.467, 7.243], [10.398, 12.238, 7.334], [7.437, 0.781, 5.875], [6.938, 6.57, 6.689], [12.727, 1.137, 13.784], [2.672, 7.548, 4.206], [3.137, 7.386, 0.426], [0.088, 13.42, 5.643], [12.237, 3.038, 3.797], [5.195, 10.28, 11.442], [10.177, 13.287, 3.263], [4.425, 13.212, 5.154], [8.345, 12.109, 0.069]]}}, "run_times": ["a learned potential's quench at 0.5 K/ps in LAMMPS, 4 melts to a run, 4 runs (400 atoms): 6,516 to 6,586 s each on 4 vCPUs (AMD EPYC).", "a learned potential's quench of 6 small cells in LAMMPS (83 atoms): 302 s on 4 vCPUs (AMD EPYC).", "r²SCAN-D3 relaxation, 6 runs (78 to 83 atoms): 138 to 983 s each on 16 vCPUs (AMD EPYC, Intel Xeon).", "r²SCAN-D3 single point, 6 runs (78 to 83 atoms): 10 to 17 s each on 16 vCPUs (AMD EPYC).", "HSE06 single point, 6 runs (78 to 83 atoms): 31 to 134 s each on 16 vCPUs (AMD EPYC, Intel Xeon)."]}